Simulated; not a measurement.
{"property": "nucleation of a metal on a surface: a small cluster, flat against heaped", "metal": "Mo", "atoms": 5, "substrate": "hydroxylated monoclinic HfO₂(-111), with 2.3 terminal OH and 2.3 bridging OH per nm²", "series": ["Mo clusters on hydroxylated monoclinic HfO₂(-111), with 2.3 terminal OH and 2.3 bridging OH per nm², by the number of atoms", "Clusters of 5 atoms on hydroxylated monoclinic HfO₂(-111), with 2.3 terminal OH and 2.3 bridging OH per nm², by the metal", "Clusters of 5 Mo atoms, by the substrate"], "slab": "The slab was cut from the bulk crystal, with 3 trilayers, of which the lowest is held. Water was split on it, at places that were sought with the learned potential PET-MAD and ranked in r²SCAN+rVV10. Its back has the same ending, which is held too. Its cell has 126 atoms. A terminal OH can lean over to bridge two Hf at almost no change of energy, so an adsorbate can move it. On the like face of ZrO₂ every OH is bridging.", "method": "Plane-wave PAW DFT, with a dipole correction, a 2×2 k-mesh and 0.03 eV of Gaussian smearing, from which the energies are extrapolated to none. r²SCAN+rVV10 (cutoff 570 eV) chose the structures. PBEsol (510 eV) and rev-vdW-DF2 (510 eV) relaxed those again wherever they give a value, with no wider search. All are on r²SCAN+rVV10's lattice. In the DFT code each final energy had a search for lower electronic states with collinear spins, which doesn't try every magnetic order. There is no spin–orbit, zero-point or thermal term, and no vibrations were calculated. The free atom is in each method's lowest state, which needn't be the real atom's.", "search": "The learned potentials PET-MAD-S v1.6.0 and PET-OMat-S v1.0.0 (with D3) and a third one relaxed 510 random, grown and altered starts, and any that split or came within 4.3 Å of its periodic image was dropped. r²SCAN+rVV10 at 450 eV on a 1×1 k-mesh shifted off Γ began to relax 25 of their low structures, and went on with 7, of which 3 had the full settings. A potential also chose some of the relaxations' steps, but every structure here ends on DFT's own forces (at most 0.06 eV/Å, or 0.08 in the other relaxed methods).", "definitions": "A cluster is heaped if an atom sits on top of others, or stands over 1.2 Å above one and clearly further from the slab, so an upright one counts. Any other is called flat, and can be tilted, puckered or even three-dimensional. Either may be a saddle. One under which a bond of the slab has parted counts apart, as reacted. Reactions, alloying and defects weren't searched for. But for their difference, the energies are of the lower of flat and heaped, and a positive binding is a gain.", "known_errors": "This method missed our own marks against measurements. In r²SCAN+rVV10, dimers' binding on metals had a median error of 47% (0.09 eV; always guessing the measured median gives 34%), too strong in 6 of 14, with the right sign in 10 of 11 changes over 0.1 eV. Lone atoms' binding, nearly all on metals, had a median error of 26% (0.53 eV; always guessing the measured median gives 15%), too strong in 21 of 26, with the right sign in 48 of 62 changes over 0.1 eV. Whether the flat cluster of six is the lower gave the observed wetting in 50 of 59 pairs, and wrongly said 'wets' in 9 and 'does not wet' in 0, while guessing that metals alone are wetted gets 50. No nitride, silica or passivated face was among these. A search of twice the effort from another seed, on 25 random pairs of this sort, ended over 0.1 eV lower for 8 of 129 structures and as much higher for 1 (by at most 1.2 eV, or 11% of that one's binding against free atoms). It found 6 forms that the first hadn't, and missed 3. With a denser mesh (and a metal one layer thicker) or a wider sheet, the binding per atom of 12 clusters of four against free atoms moved by at most 0.09 eV (2%). Heaped less flat moved by at most 0.11 eV (10% of its mean size), but for one case whose new search missed the lowest heap, by 2.0 eV.", "doubts": ["Some of these results are doubtful; see the notes after them."], "note": "Its flat form's atoms differ in height by 0.9 Å, so that form isn't a level layer.", "energies_eV": {"heaped less flat, for the whole cluster (positive if flat is lower)": {"r²SCAN+rVV10": -1.23, "rev-vdW-DF2": -0.89}, "binding per atom, against lone adatoms": {"r²SCAN+rVV10": 2.07, "PBEsol": 2.46, "rev-vdW-DF2": 2.4}, "binding of the last atom, against a lone adatom": {"r²SCAN+rVV10": 2.74, "PBEsol": 2.98, "rev-vdW-DF2": 2.89}, "energy per atom over the bulk metal": {"r²SCAN+rVV10": 2.6, "PBEsol": 2.66, "rev-vdW-DF2": 2.55}, "binding per atom, against free atoms": {"r²SCAN+rVV10": 3.39, "PBEsol": 4.46, "rev-vdW-DF2": 4.21}, "binding against two clusters, of 3 and 2 atoms": {"r²SCAN+rVV10": 3.14, "PBEsol": 3.56, "rev-vdW-DF2": 3.12}}, "agreement_on_the_sign": {"heaped less flat, for the whole cluster (positive if flat is lower)": "all 2 methods agree", "binding per atom, against lone adatoms": "all 3 methods agree"}, "changes_of_form": ["In PBEsol the flat cluster reacted with the surface."], "reacted_over_the_lowest_intact_in_r²SCAN+rVV10_eV": -1.46, "structures_in_r²SCAN+rVV10": {"surface_cell_ang": [[11.87, 0.0], [-4.94, 11.03]], "flat": {"shape": "planar", "raised_atoms": 0, "distances_between_neighbours_ang": [2.08, 2.09, 2.4, 2.55, 2.55, 2.64, 3.03], "each_atom's_nearest_in_the_slab_ang": ["O 2.08, O 2.27", "O 2.14", "O 2.25", "Hf 2.97, O 3.24, O 3.37, H 3.40", "O 2.16"], "heights_over_the_clean_slab's_highest_atom_but_H_ang": [0.48, 0.91, 0.95, 1.41, 1.28], "largest_move_of_a_slab_atom_but_H_ang": 0.37, "bader_charge_e": 0.75, "atoms'_Hirshfeld_moments_muB": [0.0, 0.0, 0.0, 0.0, 0.0], "moment_of_the_cell_muB": 0.0, "highest_filled_and_lowest_empty_level_on_the_mesh_from_the_vacuum_eV": [-3.86, -2.93], "binding_within_the_cluster_lifted_off_and_frozen_eV": 9.09, "binding_of_that_frozen_cluster_to_the_slab_eV": 6.64, "distance_to_its_periodic_image_ang": 7.7, "atoms_from_its_middle_ang": ["Mo -0.72 0.22 -0.52", "Mo -1.09 -2.35 -0.09", "Mo 0.89 -1.71 -0.06", "Mo -0.36 2.57 0.40", "Mo 1.28 1.28 0.27"], "nearest_slab_atoms_ang": ["O -0.62 0.57 -2.57", "O -1.48 -3.13 -2.05", "O 2.24 1.77 -1.59", "O 2.55 -2.96 -0.93", "O -2.92 0.45 -1.00", "H 2.74 2.63 -1.31", "H -3.31 1.06 -0.37", "H 3.37 -3.01 -0.42", "Hf -0.15 -1.49 -2.82", "Hf 0.29 2.61 -2.50", "H -3.75 -1.18 -1.24", "O 1.87 -0.87 -2.91", "O -0.76 4.50 -2.16", "Hf -2.70 1.01 -3.02", "O 0.93 -3.31 -3.01"]}, "heaped": {"shape": "three-dimensional", "raised_atoms": 1, "distances_between_neighbours_ang": [2.24, 2.3, 2.34, 2.39, 2.4, 2.58, 2.8, 2.89, 2.9], "each_atom's_nearest_in_the_slab_ang": ["O 2.16", "O 2.29", "O 2.14, O 2.14", "O 2.24", "O 4.09"], "heights_over_the_clean_slab's_highest_atom_but_H_ang": [0.83, 1.35, 0.58, 0.81, 2.8], "largest_move_of_a_slab_atom_but_H_ang": 1.31, "bader_charge_e": 0.82, "atoms'_Hirshfeld_moments_muB": [-0.1, -0.9, 0.8, -0.1, 0.3], "moment_of_the_cell_muB": 0.0, "highest_filled_and_lowest_empty_level_on_the_mesh_from_the_vacuum_eV": [-3.49, -2.81], "binding_within_the_cluster_lifted_off_and_frozen_eV": 10.57, "binding_of_that_frozen_cluster_to_the_slab_eV": 6.39, "distance_to_its_periodic_image_ang": 9.3, "atoms_from_its_middle_ang": ["Mo 1.10 -0.89 -0.45", "Mo 0.89 1.63 0.08", "Mo -1.15 0.92 -0.69", "Mo -1.16 -1.47 -0.46", "Mo 0.33 -0.19 1.53"], "nearest_slab_atoms_ang": ["O -2.82 2.11 -1.31", "O -0.95 1.16 -2.81", "O 2.48 -2.38 -1.18", "O -1.84 -2.63 -2.25", "O 1.91 2.32 -1.86", "O 1.55 -0.33 -3.01", "H 2.42 3.15 -1.57", "Hf -0.50 -0.90 -3.05", "H 3.33 -2.53 -0.74", "H -3.34 2.70 -0.77", "H -4.05 -0.97 -1.28", "Hf 0.00 3.11 -2.81", "Hf -3.01 1.57 -3.33", "O 0.64 -2.75 -3.19"]}, "reacted": {"shape": "three-dimensional", "distances_between_neighbours_ang": [2.22, 2.29, 2.33, 2.49, 2.53, 2.55, 2.58, 2.92, 2.93], "each_atom's_nearest_in_the_slab_ang": ["H 1.88, O 1.98, O 2.19", "O 2.18", "O 2.16", "H 1.90", "O 2.28"], "heights_over_the_clean_slab's_highest_atom_but_H_ang": [0.69, 0.77, 0.87, 2.8, 1.38], "slab_bonds_parted": {"H–O": 1}, "largest_move_of_a_slab_atom_but_H_ang": 0.65, "bader_charge_e": 1.61, "atoms'_Hirshfeld_moments_muB": [0.0, -0.2, 0.6, 0.1, -0.4], "moment_of_the_cell_muB": 0.0, "highest_filled_and_lowest_empty_level_on_the_mesh_from_the_vacuum_eV": [-3.8, -3.1], "distance_to_its_periodic_image_ang": 9.3, "atoms_from_its_middle_ang": ["Mo -1.22 0.75 -0.61", "Mo -1.07 -1.56 -0.53", "Mo 1.14 -0.96 -0.44", "Mo 0.00 0.25 1.50", "Mo 1.15 1.52 0.08"], "nearest_slab_atoms_ang": ["H -1.80 0.75 1.17", "O -2.93 1.48 -1.29", "O 2.55 -2.41 -1.18", "O -1.68 -2.71 -2.28", "O -0.73 1.14 -2.71", "O 1.98 2.29 -1.90", "O 1.72 -0.35 -3.00", "H 2.51 3.13 -1.61", "Hf -0.33 -0.92 -3.07", "H 3.40 -2.53 -0.74", "H -3.91 -0.82 -1.39", "Hf -2.88 1.51 -3.22", "O 0.78 -2.77 -3.24"]}}, "lone_adatom": {"binding_against_the_free_atom_eV": {"r²SCAN+rVV10": 1.32, "PBEsol": 2.0, "rev-vdW-DF2": 1.81}, "in_r²SCAN+rVV10": {"each_atom's_nearest_in_the_slab_ang": ["O 2.09, O 2.13, O 2.17"], "heights_over_the_clean_slab's_highest_atom_but_H_ang": [0.12], "largest_move_of_a_slab_atom_but_H_ang": 0.34, "bader_charge_e": 0.51, "atoms'_Hirshfeld_moments_muB": [1.8], "moment_of_the_cell_muB": 2.0, "highest_filled_and_lowest_empty_level_on_the_mesh_from_the_vacuum_eV": [-3.64, -2.29]}}, "free_atom's_unpaired_electrons": {"r²SCAN+rVV10": 6.0, "PBEsol": 6.0, "rev-vdW-DF2": 6.0, "HSE06+D3(BJ)": 6.0}, "bulk_metal_cohesive_energy_eV": {"r²SCAN+rVV10": 5.99, "PBEsol": 7.12, "rev-vdW-DF2": 6.76}, "clean_slab_in_r²SCAN+rVV10": {"band_edges_from_the_vacuum_on_a_2x2_mesh_through_Gamma_eV": [-7.01, -2.15]}, "other_runs": "Those of the lone adatom, the clean slab and the other references are in this pair's record of two atoms, and each smaller cluster's in its own.", "notes_on_the_results": {"doubts": ["The lone adatom is only metastable. A separate search found one that stretches or opens a bond of the surface, and is more strongly bound by 2.32 eV in r²SCAN+rVV10 (64% of its binding), 1.04 eV in PBEsol (34% of its binding) and 1.16 eV in rev-vdW-DF2 (39% of its binding).", "With 4 and 5 Mo a reacted structure lies lower in r²SCAN+rVV10, so the intact ones that the energies use are only metastable.", "The program questioned the state or energy of the heaped cluster of 4 in HSE06+D3(BJ) (dispersion_reference_change)."]}, "run_times": ["relaxations with a learned potential, and not DFT, 5 runs (131 atoms): 2 to 24 s each on one shared H100.", "search for a cluster's structures on the learned potential PET-MAD-S v1.6.0 (131 atoms): 948 s on 8 vCPUs (AMD EPYC).", "search for a cluster's structures on the learned potential PET-OMat-S v1.0.0 (131 atoms): 1,159 s on 8 vCPUs (AMD EPYC).", "r²SCAN+rVV10 points of a first look at a cluster, in the DFT code, 8 runs (131 atoms): 401 to 763 s each on 16 vCPUs (AMD EPYC, Intel Xeon).", "r²SCAN+rVV10 points of a first look at a cluster (first steps chosen on PET-OMat-S v1.0.0, corrected to them), in the DFT code, 5 runs (131 atoms): 639 to 1,829 s each on 8 vCPUs (AMD EPYC, Intel Xeon).", "r²SCAN+rVV10 points of a first look at a cluster (first steps chosen on PET-OMat-S v1.0.0, corrected to them), in the DFT code, 3 runs (131 atoms): 295 to 822 s each on 16 vCPUs (AMD EPYC, Intel Xeon).", "r²SCAN+rVV10 points of a first look at a cluster (first steps chosen on PET-MAD-S v1.6.0, corrected to them), in the DFT code, 3 runs (131 atoms): 1,103 to 1,813 s each on 8 vCPUs (AMD EPYC, Intel Xeon).", "r²SCAN+rVV10 points of a first look at a cluster, in the DFT code, 4 runs (131 atoms): 747 to 934 s each on 8 vCPUs (AMD EPYC, Intel Xeon).", "r²SCAN+rVV10 points of a first look at a cluster (first steps chosen on PET-MAD-S v1.6.0, corrected to them), in the DFT code, 2 runs (131 atoms): 476 to 1,260 s each on 16 vCPUs (AMD EPYC).", "r²SCAN+rVV10 points that relax a cluster, in the DFT code, 4 runs (131 atoms): 118 to 794 s each on 8 vCPUs (AMD EPYC).", "r²SCAN+rVV10 points that relax a cluster (first steps chosen on PET-OMat-S v1.0.0, corrected to them), in the DFT code (131 atoms): 1,004 s on 8 vCPUs (AMD EPYC).", "r²SCAN+rVV10 points that relax a cluster (first steps chosen on PET-MAD-S v1.6.0, corrected to them), in the DFT code, 2 runs (131 atoms): 547 to 758 s each on 8 vCPUs (AMD EPYC).", "r²SCAN+rVV10 points that relax a cluster, with the search for lower states, in the DFT code, 2 runs (131 atoms): 4,971 to 8,525 s each on 16 vCPUs (AMD EPYC, Intel Xeon).", "r²SCAN+rVV10 points that relax a cluster, with the search for lower states (first steps chosen on PET-MAD-S v1.6.0, corrected to them), in the DFT code (131 atoms): 1,502 s on 16 vCPUs (AMD EPYC).", "PBEsol points that relax a cluster, with the search for lower states, in the DFT code, 2 runs (131 atoms): 834 to 1,671 s each on 16 vCPUs (Intel Xeon).", "rev-vdW-DF2 points that relax a cluster, with the search for lower states, in the DFT code (131 atoms): 1,111 s on 16 vCPUs (Intel Xeon).", "r²SCAN+rVV10 single points of a cluster lifted off its slab, with the search for lower states, in the DFT code, 2 runs (5 atoms): 272 to 470 s each on 8 vCPUs (AMD EPYC).", "PBEsol points that relax a cluster, with the search for lower states (first steps chosen on PET-MAD-S v1.6.0, corrected to them), in the DFT code (131 atoms): 1,396 s on 16 vCPUs (AMD EPYC 9755).", "rev-vdW-DF2 points that relax a cluster, with the search for lower states (first steps chosen on PET-MAD-S v1.6.0, corrected to them), in the DFT code (131 atoms): 572 s on 16 vCPUs (AMD EPYC)."]}